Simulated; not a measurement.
{"series": "Wet etching by H₃O⁺ (hydrolysis), with 3 further water molecules: MF₃–NHM(OH)₃", "what_changes": "the element M", "about": "These values are gathered from the members' own records, and the series may have further members that aren't given here. A pair of members is compared in the methods that have both. The methods disagree on it if two put it in opposite orders, each by more than any stated margin, and it's otherwise too close to tell if one is within that margin. Signs are counted likewise. A percentage is null where the mean size is within the margin. Agreement between methods doesn't show that they're right.", "quantities": [{"quantity": "the free-energy barrier at 25 °C, in kJ/mol, as the largest rise from the separate reactants, their complex or an intermediate", "methods_and_checks": ["Each cluster is a free molecule, whose name gives the bond that breaks after a dash, or as atoms 1 and 2 of its SMILES, and one step's rate isn't a film's etch rate. The functionals' values are def2-TZVPD single points by PySCF 2.15.1, in SMD water unless another continuum is named, on B3LYP-D4's structures, which a learned potential proposed, and with B3LYP-D4's vibrations. Any CCSD(T) is Psi4 1.11's DLPNO, with MP2's correction to the basis limit and ωB97M-V's solvation. The separate reactants are the cluster alone, and the etchant with its waters, each at 1 mol/L but for water, which is pure. Every method's barrier is along the path whose top is the lowest found by ωB97M-V, though it may start from a minimum beside that path, and every method's highest free energy is on that same path, which needn't be the lowest by the other methods. These calculations missed their check against measurements. ωB97M-V's barriers are 13 kJ/mol (17%) off on average for molecules in water, and order 49 of 53 clearly different pairs rightly, but its differences are about as far off as the measured ones are large. Against films' etch rates it's 27 kJ/mol (30%) off for Si, Ge and their compounds, and 44 (54%) too low for metals' oxides. It orders only 24 of 35 clear pairs of films rightly, and wrongly makes nitride faster than silica in dilute HF, and Ge slower than Si in H₂O₂.", "Water's own path also runs in such a bath, so a barrier above water's doesn't mean that this etchant slows the step.", {"for": ["GeF₃–NHGe(OH)₃"], "about": "H₃O⁺ has to stay beside the bond, and one of its own few waters attacks, so its barrier is probably higher than in a bath. "}, {"for": ["SnF₃–NHSn(OH)₃", "TiF₃–NHTi(OH)₃", "ZrF₃–NHZr(OH)₃", "HfF₃–NHHf(OH)₃"], "about": "A metal starts with at most four neighbours here, fewer than it has in many solids, and so may react far more easily than its film. Its levels include its uptake of water, which is taken to be fast, so they aren't like for like with a nonmetal's. It can take up only the case's own few waters, which it shares with any second metal, so it may still have too few."}], "members": [{"member": "SiF₃–NHSi(OH)₃", "note": "Associative.", "ωB97M-V": 57.8, "PBE0-D3(BJ)": 53.5, "r²SCAN-D4": 49.9, "LC-ωPBE-D3(BJ)": 56.3, "ωB97M-V in C-PCM": 75.1}, {"member": "GeF₃–NHGe(OH)₃", "note": "Associative.", "ωB97M-V": 54.9, "PBE0-D3(BJ)": 49.9, "r²SCAN-D4": 56.7, "LC-ωPBE-D3(BJ)": 55.2, "ωB97M-V in C-PCM": 54.6}, {"member": "SnF₃–NHSn(OH)₃", "note": "Hydrolysis.", "ωB97M-V": 89.5, "PBE0-D3(BJ)": 88.8, "r²SCAN-D4": 92.3, "LC-ωPBE-D3(BJ)": 94.9, "ωB97M-V in C-PCM": 96.7}, {"member": "TiF₃–NHTi(OH)₃", "note": "Hydrolysis.", "ωB97M-V": 40.0, "PBE0-D3(BJ)": 37.3, "r²SCAN-D4": 31.0, "LC-ωPBE-D3(BJ)": 46.6, "ωB97M-V in C-PCM": 41.2}, {"member": "ZrF₃–NHZr(OH)₃", "note": "Hydrolysis.", "ωB97M-V": 62.5, "PBE0-D3(BJ)": 60.2, "r²SCAN-D4": 60.1, "LC-ωPBE-D3(BJ)": 67.8, "ωB97M-V in C-PCM": 76.3}, {"member": "HfF₃–NHHf(OH)₃", "note": "Hydrolysis.", "ωB97M-V": 74.3, "PBE0-D3(BJ)": 70.1, "r²SCAN-D4": 70.2, "LC-ωPBE-D3(BJ)": 77.2, "ωB97M-V in C-PCM": 83.6}], "agreement": {"margin": 4.0, "all methods": {"on_each_member's_sign": {"agree": 6, "disagree": 0}, "on_each_pair's_order": {"agree": 12, "disagree": 1, "too_close_to_tell": 2}}, "PBE0-D3(BJ) against ωB97M-V": {"on_each_member's_sign": {"agree": 6, "disagree": 0}, "on_each_pair's_order": {"agree": 14, "disagree": 0, "too_close_to_tell": 1}, "mean_difference": -3.2, "mean_absolute_difference_as_percent_of_the_mean_size": 5.1, "mean_absolute_difference_in_changes_between_members_as_percent_of_their_mean_size": 9.3}, "r²SCAN-D4 against ωB97M-V": {"on_each_member's_sign": {"agree": 6, "disagree": 0}, "on_each_pair's_order": {"agree": 13, "disagree": 0, "too_close_to_tell": 2}, "mean_difference": -3.13, "mean_absolute_difference_as_percent_of_the_mean_size": 7.4, "mean_absolute_difference_in_changes_between_members_as_percent_of_their_mean_size": 28.9}, "LC-ωPBE-D3(BJ) against ωB97M-V": {"on_each_member's_sign": {"agree": 6, "disagree": 0}, "on_each_pair's_order": {"agree": 14, "disagree": 0, "too_close_to_tell": 1}, "mean_difference": 3.17, "mean_absolute_difference_as_percent_of_the_mean_size": 5.8, "mean_absolute_difference_in_changes_between_members_as_percent_of_their_mean_size": 18.8}, "ωB97M-V in C-PCM against ωB97M-V": {"on_each_member's_sign": {"agree": 6, "disagree": 0}, "on_each_pair's_order": {"agree": 13, "disagree": 0, "too_close_to_tell": 2}, "mean_difference": 8.08, "mean_absolute_difference_as_percent_of_the_mean_size": 13.0, "mean_absolute_difference_in_changes_between_members_as_percent_of_their_mean_size": 41.2}}}, {"quantity": "the path's highest free energy above the separate reactants at 25 °C, in kJ/mol", "methods_and_checks": ["Each cluster is a free molecule, whose name gives the bond that breaks after a dash, or as atoms 1 and 2 of its SMILES, and one step's rate isn't a film's etch rate. The functionals' values are def2-TZVPD single points by PySCF 2.15.1, in SMD water unless another continuum is named, on B3LYP-D4's structures, which a learned potential proposed, and with B3LYP-D4's vibrations. Any CCSD(T) is Psi4 1.11's DLPNO, with MP2's correction to the basis limit and ωB97M-V's solvation. The separate reactants are the cluster alone, and the etchant with its waters, each at 1 mol/L but for water, which is pure. Every method's barrier is along the path whose top is the lowest found by ωB97M-V, though it may start from a minimum beside that path, and every method's highest free energy is on that same path, which needn't be the lowest by the other methods. These calculations missed their check against measurements. ωB97M-V's barriers are 13 kJ/mol (17%) off on average for molecules in water, and order 49 of 53 clearly different pairs rightly, but its differences are about as far off as the measured ones are large. Against films' etch rates it's 27 kJ/mol (30%) off for Si, Ge and their compounds, and 44 (54%) too low for metals' oxides. It orders only 24 of 35 clear pairs of films rightly, and wrongly makes nitride faster than silica in dilute HF, and Ge slower than Si in H₂O₂.", "Water's own path also runs in such a bath, so a barrier above water's doesn't mean that this etchant slows the step.", {"for": ["GeF₃–NHGe(OH)₃"], "about": "H₃O⁺ has to stay beside the bond, and one of its own few waters attacks, so its barrier is probably higher than in a bath. "}, {"for": ["SnF₃–NHSn(OH)₃", "TiF₃–NHTi(OH)₃", "ZrF₃–NHZr(OH)₃", "HfF₃–NHHf(OH)₃"], "about": "A metal starts with at most four neighbours here, fewer than it has in many solids, and so may react far more easily than its film. Its levels include its uptake of water, which is taken to be fast, so they aren't like for like with a nonmetal's. It can take up only the case's own few waters, which it shares with any second metal, so it may still have too few."}], "members": [{"member": "SiF₃–NHSi(OH)₃", "ωB97M-V": 57.8, "PBE0-D3(BJ)": 53.5, "r²SCAN-D4": 49.9, "LC-ωPBE-D3(BJ)": 56.3, "ωB97M-V in C-PCM": 75.1}, {"member": "GeF₃–NHGe(OH)₃", "ωB97M-V": 33.2, "PBE0-D3(BJ)": 26.9, "r²SCAN-D4": 27.4, "LC-ωPBE-D3(BJ)": 34.5, "ωB97M-V in C-PCM": 54.6}, {"member": "SnF₃–NHSn(OH)₃", "ωB97M-V": -84.3, "PBE0-D3(BJ)": -68.2, "r²SCAN-D4": -95.7, "LC-ωPBE-D3(BJ)": -75.5, "ωB97M-V in C-PCM": -83.2}, {"member": "TiF₃–NHTi(OH)₃", "ωB97M-V": -47.6, "PBE0-D3(BJ)": -24.1, "r²SCAN-D4": -46.6, "LC-ωPBE-D3(BJ)": -38.3, "ωB97M-V in C-PCM": -55.2}, {"member": "ZrF₃–NHZr(OH)₃", "ωB97M-V": -127.5, "PBE0-D3(BJ)": -98.8, "r²SCAN-D4": -117.8, "LC-ωPBE-D3(BJ)": -121.8, "ωB97M-V in C-PCM": -156.2}, {"member": "HfF₃–NHHf(OH)₃", "ωB97M-V": -143.4, "PBE0-D3(BJ)": -115.5, "r²SCAN-D4": -134.3, "LC-ωPBE-D3(BJ)": -139.8, "ωB97M-V in C-PCM": -179.0}], "agreement": {"margin": 4.0, "all methods": {"on_each_member's_sign": {"agree": 6, "disagree": 0}, "on_each_pair's_order": {"agree": 15, "disagree": 0}}, "PBE0-D3(BJ) against ωB97M-V": {"on_each_member's_sign": {"agree": 6, "disagree": 0}, "on_each_pair's_order": {"agree": 15, "disagree": 0}, "mean_difference": 14.3, "mean_absolute_difference_as_percent_of_the_mean_size": 21.6, "mean_absolute_difference_in_changes_between_members_as_percent_of_their_mean_size": 18.3}, "r²SCAN-D4 against ωB97M-V": {"on_each_member's_sign": {"agree": 6, "disagree": 0}, "on_each_pair's_order": {"agree": 15, "disagree": 0}, "mean_difference": -0.883, "mean_absolute_difference_as_percent_of_the_mean_size": 9.1, "mean_absolute_difference_in_changes_between_members_as_percent_of_their_mean_size": 10.7}, "LC-ωPBE-D3(BJ) against ωB97M-V": {"on_each_member's_sign": {"agree": 6, "disagree": 0}, "on_each_pair's_order": {"agree": 15, "disagree": 0}, "mean_difference": 4.53, "mean_absolute_difference_as_percent_of_the_mean_size": 6.1, "mean_absolute_difference_in_changes_between_members_as_percent_of_their_mean_size": 5.2}, "ωB97M-V in C-PCM against ωB97M-V": {"on_each_member's_sign": {"agree": 6, "disagree": 0}, "on_each_pair's_order": {"agree": 15, "disagree": 0}, "mean_difference": -5.35, "mean_absolute_difference_as_percent_of_the_mean_size": 22.6, "mean_absolute_difference_in_changes_between_members_as_percent_of_their_mean_size": 28.3}}}]}